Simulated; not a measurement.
{"subject": "Diffusion of the Ni vacancy along the (011) twin boundary of NiSi (MnP type)", "series": ["Vacancies, alone or with a guest, diffusing along the (011) twin boundary of NiSi (MnP type), in which the moving element changes", "Diffusion of the Ni vacancy along grain boundaries of NiSi (MnP type), in which the boundary changes"], "method": "Plane-wave PAW r²SCAN, at a cutoff of 480 eV, with no spin–orbit coupling, zero-point energy, tunnelling or entropy. The periodic cell has 160 sites and one defect, 8.3 Å from its images. Its size is fixed, as are the atoms at its second boundary, 14.4 Å away. The perfect crystal's cell has 96 sites, and meshes that are about as dense. A learned potential proposed the defect's forms and the hops between them, some of several atoms at once, within about 4.5 Å of the boundary. An optimiser of ours then relaxed on r²SCAN's forces the forms that might be lowest, and the forms and saddles of the lowest routes, aiming at 0.03 eV/Å, on 6 k-points and with a Gaussian smearing of 0.25 eV. Those runs had no spin. Hops in which atoms pass from site to site in a ring round the cell, or that take an antisite about half its width from the rest of the defect, were left out. Each relaxed hop was traced from end to end, in steps that move no atom by more than about 1 Å, so a short one may have no points but its ends and its top. No frequencies were calculated. Each energy is a single point on 31 k-points, with a search for lower electronic states, extrapolated from a smearing of 0.15 eV. There the program solves a few k-points and interpolates to the rest, and the search's trials take a coarser mesh. The other methods are such single points on r²SCAN's deciding structures, on 31 k-points, scaled to their own volume of NiSi: PBEsol (360 eV, lengths × 0.9978) and RPBE (360 eV, lengths × 1.0162). Lengths, charges and moments are r²SCAN's. A route is a chain of hops that carries the defect on without end, at least partly along the named direction, and its migration barrier is its highest point over that defect's lowest form. Either element could hop into the vacancy, making antisites near it (up to three in the search's starts), so the defect is any such group that lacks one Ni atom, and it travels whole. Routes that need a second vacancy are left out. The clean boundary has the crystal's composition, and a strongly bound defect may mean that a real one doesn't. Each migration barrier counts from the lowest state in its own cell, so where the boundary binds the mover it can have a higher one than the crystal and still carry more.", "known_errors": "In random cases without a gap, a second search, twice as hard and on another potential, changed the easiest direction's value by 0.03 eV on average (2% of the mean value), and by over 0.1 eV in 4 of 32, and the other direction's by 0.02 eV on average (1% of the mean value), and by over 0.1 eV in 3 of 32. In tests, mostly of metals' grain boundaries, a new search in a cell of about twice the area changed the easiest direction's value by 0.15 eV on average (8% of the mean value), and by over 0.1 eV in 7 of 12, and the other direction's by 0.13 eV on average (6% of the mean value), and by over 0.1 eV in 3 of 11. One ordered boundary or interface at 0 K isn't a real one, which is more disordered and has many routes. ", "lab_check": "Too few measurements could be compared to pass or fail our migration barriers in conducting compounds. The mean error of r²SCAN was 1.56 eV for 3 loosely measured activation energies of guests in films of TiN (205% of their size, with all of ours too high). Such measurements disagree widely, and a film may have open gaps between its grains.", "clean_boundary": {"method": "r²SCAN", "crystal": "MnP type", "disorientation_deg": 62.13, "energy_J_m2": 0.279, "excess_volume_A": 0.04, "work_of_separation_J_m2": 3.16, "roomiest_hole_radius_A": 1.95, "roomiest_hole_radius_in_the_bulk_A": 1.93, "repeat_in_coincidence_cells": 1, "found_by": "A search of 854 trials on interatomic potentials, ranked by the learned PET-MAD, varied the grains' slide, the boundary's number of atoms and its repeat, at the crystal's composition. r²SCAN relaxed the lowest candidates, and this is the lowest of those that ended soundly, or the simplest that ties with it."}, "in_the_perfect_crystal": [{"defect": "the Ni vacancy", "searched": {"PET-MAD": {"starts": 283, "forms": 162, "paths": 48}, "r²SCAN": {"forms": 8, "paths": 2, "further_tops_looked_at": 1}}, "forms": [{"form": "A", "emptiest_Ni_site_before_it_was_emptied": {"neighbours_A": {"Si": [2.26, 2.31, 2.31, 2.36, 2.39, 2.39], "Ni": [2.64, 2.64, 2.69, 2.69]}, "next_atom_beyond_those_A": 3.34, "Voronoi_volume_A3": 11.5}, "nearest_atom_to_that_site_now_A": 2.1, "over_the_lowest_form_eV": {"r²SCAN": 0.0}}, {"form": "B", "antisites": ["Si on Ni, 2.4 Å from the empty site"], "element_of_the_empty_site": "Si", "emptiest_Si_site_before_it_was_emptied": {"neighbours_A": {"Ni": [2.26, 2.31, 2.31, 2.36, 2.39, 2.39], "Si": [2.65, 2.65]}, "next_atom_beyond_those_A": 3.16, "Voronoi_volume_A3": 12.3}, "nearest_atom_to_that_site_now_A": 2.16, "over_the_lowest_form_eV": {"r²SCAN": 1.67}}, {"form": "C", "antisites": ["Si on Ni, 2.3 Å from the empty site"], "element_of_the_empty_site": "Si", "emptiest_Si_site_before_it_was_emptied": {"neighbours_A": {"Ni": [2.26, 2.31, 2.31, 2.36, 2.39, 2.39], "Si": [2.65, 2.65]}, "next_atom_beyond_those_A": 3.16, "Voronoi_volume_A3": 12.3}, "nearest_atom_to_that_site_now_A": 2.24, "over_the_lowest_form_eV": {"r²SCAN": 1.77}}, {"form": "D", "antisites": ["Si on Ni, 4.4 Å from the empty site"], "element_of_the_empty_site": "Si", "emptiest_Si_site_before_it_was_emptied": {"neighbours_A": {"Ni": [2.26, 2.31, 2.31, 2.36, 2.39, 2.39], "Si": [2.65, 2.65]}, "next_atom_beyond_those_A": 3.16, "Voronoi_volume_A3": 12.3}, "nearest_atom_to_that_site_now_A": 2.24, "over_the_lowest_form_eV": {"r²SCAN": 2.22}}, {"form": "E", "antisites": ["Si on Ni, 3.9 Å from the empty site"], "element_of_the_empty_site": "Si", "emptiest_Si_site_before_it_was_emptied": {"neighbours_A": {"Ni": [2.26, 2.31, 2.31, 2.36, 2.39, 2.39], "Si": [2.65, 2.65]}, "next_atom_beyond_those_A": 3.16, "Voronoi_volume_A3": 12.3}, "nearest_atom_to_that_site_now_A": 2.26, "over_the_lowest_form_eV": {"r²SCAN": 2.23}}, {"form": "F", "antisites": ["Si on Ni, 3.5 Å from the empty site"], "element_of_the_empty_site": "Si", "emptiest_Si_site_before_it_was_emptied": {"neighbours_A": {"Ni": [2.26, 2.31, 2.31, 2.36, 2.39, 2.39], "Si": [2.65, 2.65]}, "next_atom_beyond_those_A": 3.16, "Voronoi_volume_A3": 12.3}, "nearest_atom_to_that_site_now_A": 2.25, "over_the_lowest_form_eV": {"r²SCAN": 2.25}}, {"form": "G", "antisites": ["Si on Ni, 4.7 Å from the empty site"], "element_of_the_empty_site": "Si", "emptiest_Si_site_before_it_was_emptied": {"neighbours_A": {"Ni": [2.26, 2.31, 2.31, 2.36, 2.39, 2.39], "Si": [2.65, 2.65]}, "next_atom_beyond_those_A": 3.16, "Voronoi_volume_A3": 12.3}, "nearest_atom_to_that_site_now_A": 2.24, "over_the_lowest_form_eV": {"r²SCAN": 2.28}}], "main_hops": [{"hop": 1, "between_forms": ["A", "A"], "atoms_that_move_A": [["Ni", 2.74]], "Ni_at_the_top": {"neighbours_A": {"Si": [2.13, 2.22, 2.25]}, "next_atom_beyond_those_A": 2.5, "Voronoi_volume_A3": 13.7, "Bader_charge_e": -0.44}, "top_over_its_two_ends_eV": {"r²SCAN": [2.12, 2.12]}, "top_over_the_lowest_form_eV": {"r²SCAN": 2.12}}], "lowest_route_in_any_direction": {"hops_in_a_repeat": 2, "repeat_A": 3.34, "highest_hop": 1, "migration_barrier_eV": {"r²SCAN": 2.12, "PBEsol": 2.02, "RPBE": 1.83}}}], "at_the_boundary": [{"defect": "the Ni vacancy", "searched": {"PET-MAD": {"starts": 787, "forms": 273, "paths": 507}, "r²SCAN": {"forms": 8, "paths": 6, "further_tops_looked_at": 13}}, "forms": [{"form": "A", "emptiest_Ni_site_before_it_was_emptied": {"height_A": 3.07, "neighbours_A": {"Si": [2.26, 2.29, 2.33, 2.34, 2.38, 2.38], "Ni": [2.62, 2.66, 2.7, 2.73]}, "next_atom_beyond_those_A": 3.32, "Voronoi_volume_A3": 11.5}, "nearest_atom_to_that_site_now_A": 1.71, "over_the_lowest_form_eV": {"r²SCAN": 0.0}}, {"form": "B", "emptiest_Ni_site_before_it_was_emptied": {"height_A": 2.69, "neighbours_A": {"Si": [2.22, 2.3, 2.33, 2.36, 2.38, 2.38], "Ni": [2.62, 2.66, 2.73]}, "next_atom_beyond_those_A": 2.91, "Voronoi_volume_A3": 11.6}, "nearest_atom_to_that_site_now_A": 2.01, "over_the_lowest_form_eV": {"r²SCAN": 0.02}}, {"form": "C", "emptiest_Ni_site_before_it_was_emptied": {"height_A": 0.0, "neighbours_A": {"Si": [2.24, 2.24, 2.31, 2.31, 2.36, 2.36], "Ni": [2.6, 2.64, 2.64]}, "next_atom_beyond_those_A": 3.07, "Voronoi_volume_A3": 11.2}, "nearest_atom_to_that_site_now_A": 2.02, "over_the_lowest_form_eV": {"r²SCAN": 0.02}}, {"form": "D", "emptiest_Ni_site_before_it_was_emptied": {"height_A": 0.0, "neighbours_A": {"Si": [2.32, 2.32, 2.34, 2.34, 2.52, 2.52], "Ni": [2.6, 2.64, 2.64, 2.91, 2.91]}, "next_atom_beyond_those_A": 3.45, "Voronoi_volume_A3": 12.0}, "nearest_atom_to_that_site_now_A": 2.22, "over_the_lowest_form_eV": {"r²SCAN": 0.12}}, {"form": "E", "emptiest_Ni_site_before_it_was_emptied": {"height_A": 2.69, "neighbours_A": {"Si": [2.22, 2.3, 2.33, 2.36, 2.38, 2.38], "Ni": [2.62, 2.66, 2.73]}, "next_atom_beyond_those_A": 2.91, "Voronoi_volume_A3": 11.6}, "nearest_atom_to_that_site_now_A": 1.72, "over_the_lowest_form_eV": {"r²SCAN": 0.17}}, {"form": "F", "emptiest_Ni_site_before_it_was_emptied": {"height_A": 3.07, "neighbours_A": {"Si": [2.26, 2.29, 2.33, 2.34, 2.38, 2.38], "Ni": [2.62, 2.66, 2.7, 2.73]}, "next_atom_beyond_those_A": 3.32, "Voronoi_volume_A3": 11.5}, "nearest_atom_to_that_site_now_A": 2.08, "over_the_lowest_form_eV": {"r²SCAN": 0.23}}, {"form": "G", "emptiest_Ni_site_before_it_was_emptied": {"height_A": 2.69, "neighbours_A": {"Si": [2.22, 2.3, 2.33, 2.36, 2.38, 2.38], "Ni": [2.62, 2.66, 2.73]}, "next_atom_beyond_those_A": 2.91, "Voronoi_volume_A3": 11.6}, "nearest_atom_to_that_site_now_A": 1.99, "host_atoms_well_off_their_sites": 1, "over_the_lowest_form_eV": {"r²SCAN": 1.54}}], "main_hops": [{"hop": 1, "between_forms": ["B", "E"], "atoms_that_move_A": [["Si", 0.65]], "Si_at_the_top": {"height_A": 1.92, "neighbours_A": {"Ni": [2.22, 2.26, 2.28, 2.34, 2.39, 2.41]}, "next_atom_beyond_those_A": 2.78, "Voronoi_volume_A3": 12.5, "Bader_charge_e": 0.59}, "top_over_its_two_ends_eV": {"r²SCAN": [0.68, 0.53]}, "top_over_the_lowest_form_eV": {"r²SCAN": 0.7}}, {"hop": 2, "between_forms": ["B", "G"], "atoms_that_move_A": [["Ni", 1.86]], "Ni_at_the_top": {"height_A": 2.17, "neighbours_A": {"Si": [2.13, 2.17, 2.29, 2.34], "Ni": [2.39, 2.47, 2.47]}, "next_atom_beyond_those_A": 2.83, "Voronoi_volume_A3": 11.9, "Bader_charge_e": -0.56}, "top_over_its_two_ends_eV": {"r²SCAN": [1.67, 0.15]}, "top_over_the_lowest_form_eV": {"r²SCAN": 1.69}}, {"hop": 3, "between_forms": ["G", "B"], "atoms_that_move_A": [["Ni", 2.48]], "Ni_at_the_top": {"height_A": 2.26, "neighbours_A": {"Si": [2.14, 2.16, 2.2, 2.35], "Ni": [2.41, 2.42, 2.54]}, "next_atom_beyond_those_A": 3.03, "Voronoi_volume_A3": 12.3, "Bader_charge_e": -0.71}, "top_over_its_two_ends_eV": {"r²SCAN": [0.33, 1.85]}, "top_over_the_lowest_form_eV": {"r²SCAN": 1.88}}, {"hop": 4, "between_forms": ["G", "E"], "atoms_that_move_A": [["Ni", 2.01], ["Si", 0.83]], "Ni_at_the_top": {"height_A": 2.26, "neighbours_A": {"Si": [2.14, 2.15, 2.2, 2.35], "Ni": [2.41, 2.42, 2.54]}, "next_atom_beyond_those_A": 3.02, "Voronoi_volume_A3": 12.3, "Bader_charge_e": -0.71}, "top_over_its_two_ends_eV": {"r²SCAN": [0.33, 1.7]}, "top_over_the_lowest_form_eV": {"r²SCAN": 1.88}}, {"hop": 5, "between_forms": ["B", "D"], "atoms_that_move_A": [["Ni", 2.96]], "Ni_at_the_top": {"height_A": 1.56, "neighbours_A": {"Si": [2.13, 2.23, 2.29, 2.53], "Ni": [2.47]}, "next_atom_beyond_those_A": 2.76, "Voronoi_volume_A3": 13.8, "Bader_charge_e": -0.39}, "top_over_its_two_ends_eV": {"r²SCAN": [1.99, 1.88]}, "top_over_the_lowest_form_eV": {"r²SCAN": 2.01}}], "lowest_route_along_[100]": {"hops_in_a_repeat": 8, "repeat_A": {"[100]": 5.11, "[01-1]": 6.5}, "highest_hop": 5, "migration_barrier_eV": {"r²SCAN": 2.01, "PBEsol": 2.01, "RPBE": 1.78}}, "lowest_route_along_[01-1]": {"hops_in_a_repeat": 6, "repeat_A": {"[100]": 0.0, "[01-1]": 6.5}, "highest_hop": 4, "migration_barrier_eV": {"r²SCAN": 1.88, "PBEsol": 1.91, "RPBE": 1.73}}}], "result": {"in the perfect crystal": {"migration_barrier_eV": {"r²SCAN": 2.12, "PBEsol": 2.02, "RPBE": 1.83}}, "along [100]": {"migration_barrier_eV": {"r²SCAN": 2.01, "PBEsol": 2.01, "RPBE": 1.78}}, "along [01-1]": {"migration_barrier_eV": {"r²SCAN": 1.88, "PBEsol": 1.91, "RPBE": 1.73}}, "segregation_energy_eV_negative_if_bound": {"r²SCAN": -0.24, "PBEsol": -0.25, "RPBE": -0.22}, "easiest_top_over_the_lowest_state_in_the_perfect_crystal_eV": {"r²SCAN": 1.63, "PBEsol": 1.66, "RPBE": 1.51}, "easiest_direction_less_the_perfect_crystal_eV": {"r²SCAN": -0.24, "PBEsol": -0.1, "RPBE": -0.09}, "agreement": "The methods agree on the sign. In r²SCAN, PBEsol and RPBE the migration barrier is lower along the boundary. They span 0.15 eV, or 62% of the largest.", "with_the_segregation_energy_counted": {"about": "That difference plus the segregation energy is the change in the activation energy of the flux that this defect carries, while it's dilute and in equilibrium with the perfect crystal. A strongly bound one soon fills its sites, and then gains less. Another defect may carry more.", "easiest_direction_less_the_perfect_crystal_eV": {"r²SCAN": -0.48, "PBEsol": -0.36, "RPBE": -0.31}, "agreement": "The methods agree on the sign. In r²SCAN, PBEsol and RPBE that flux has a lower activation energy along the boundary. They span 0.17 eV, or 35% of the largest."}, "log10_rates": {"about": "The common logarithm of (kT/h) exp(−E/kT), per second, with that migration barrier as E. The prefactor is assumed, and entropies and correlation are left out, so it may be off by a few powers of ten. It's for a defect that is already there.", "at_100_C": {"easiest direction": {"r²SCAN": -12.5, "PBEsol": -12.9, "RPBE": -10.5, "spread": 2.4}, "perfect crystal": {"r²SCAN": -15.7, "PBEsol": -14.4, "RPBE": -11.8, "spread": 3.9}}, "at_400_C": {"easiest direction": {"r²SCAN": -0.9, "PBEsol": -1.2, "RPBE": 0.2, "spread": 1.4}, "perfect crystal": {"r²SCAN": -2.7, "PBEsol": -2.0, "RPBE": -0.6, "spread": 2.1}}}}, "structures": {"of": "the Ni vacancy, at the boundary, relaxed in r²SCAN", "cell_A": [[5.111, 6.4961, 0.0], [-5.111, 6.4961, 0.0], [0.0, 0.0, 28.746]], "boundary_at_z_A": 14.37, "symbols": "Si Si Si Si Si Si Si Si Si Si Si Si Si Si Si Si Ni Ni Ni Ni Ni Ni Ni Ni Si Si Si Si Si Si Si Si Si Si Si Si Si Si Si Si Si Si Si Si Si Si Si Si Si Si Si Si Si Si Si Si Si Si Si Si Si Si Si Si Si Si Si Si Si Si Si Si Si Si Si Si Si Si Si Si Si Si Si Si Si Si Si Si Ni Ni Ni Ni Ni Ni Ni Ni Ni Ni Ni Ni Ni Ni Ni Ni Ni Ni Ni Ni Ni Ni Ni Ni Ni Ni Ni Ni Ni Ni Ni Ni Ni Ni Ni Ni Ni Ni Ni Ni Ni Ni Ni Ni Ni Ni Ni Ni Ni Ni Ni Ni Ni Ni Ni Ni Ni Ni Ni Ni Ni Ni Ni Ni Ni Ni Ni Ni Ni Ni Ni", "lowest_form_A": [[4.71, 0.76, 0.95], [0.4, 4.01, 0.95], [2.26, 5.54, 1.96], [2.85, 2.29, 1.96], [4.82, 2.29, 26.79], [0.29, 5.54, 26.79], [2.96, 0.76, 27.8], [2.15, 4.01, 27.8], [4.71, 7.26, 0.95], [0.4, 10.51, 0.95], [2.26, 12.04, 1.96], [2.85, 8.79, 1.96], [4.82, 8.79, 26.79], [0.29, 12.04, 26.79], [2.96, 7.26, 27.8], [2.15, 10.51, 27.8], [1.28, 5.98, 0.0], [3.83, 2.73, 0.0], [3.83, 5.33, 0.0], [1.28, 2.09, 0.0], [1.28, 12.48, 0.0], [3.83, 9.23, 0.0], [3.83, 11.83, 0.0], [1.28, 8.58, 0.0], [0.35, 5.61, 3.86], [4.76, 2.36, 3.86], [2.92, 4.05, 4.8], [2.2, 0.8, 4.8], [4.81, 4.11, 6.73], [0.29, 0.88, 6.7], [2.94, 5.71, 7.72], [2.17, 2.44, 7.7], [4.7, 5.71, 9.6], [0.41, 2.48, 9.6], [2.65, 4.33, 10.63], [2.26, 0.98, 10.61], [-0.31, 4.22, 12.45], [0.33, 7.36, 12.45], [2.17, 5.85, 13.33], [2.93, 2.58, 13.4], [0.37, 5.78, 15.34], [4.74, 2.52, 15.32], [2.91, 0.9, 16.3], [2.18, 4.15, 16.27], [4.75, 0.85, 18.2], [0.36, 4.09, 18.2], [2.19, 2.47, 19.16], [2.92, 5.72, 19.16], [0.36, 2.41, 21.07], [4.75, 5.66, 21.07], [2.19, 0.78, 22.03], [2.92, 4.03, 22.03], [0.37, 0.72, 23.95], [4.74, 3.97, 23.95], [2.9, 2.34, 24.9], [2.21, 5.58, 24.9], [0.35, 12.1, 3.87], [4.76, 8.86, 3.86], [2.9, 10.55, 4.8], [2.2, 7.3, 4.8], [4.8, 10.62, 6.68], [0.3, 7.36, 6.71], [2.97, 12.2, 7.72], [2.16, 8.94, 7.71], [4.76, 12.22, 9.63], [0.41, 8.98, 9.61], [2.83, 10.7, 10.61], [2.22, 7.35, 10.71], [-0.34, 10.66, 12.48], [5.45, 7.42, 12.48], [2.18, 12.3, 13.43], [2.94, 9.09, 13.43], [0.36, 12.26, 15.32], [4.76, 9.03, 15.32], [2.9, 7.4, 16.28], [2.19, 10.65, 16.3], [4.74, 7.34, 18.2], [0.36, 10.59, 18.2], [2.19, 8.96, 19.16], [2.91, 12.21, 19.16], [0.36, 8.91, 21.07], [4.75, 12.16, 21.07], [2.19, 7.28, 22.03], [2.92, 10.53, 22.03], [0.37, 7.22, 23.95], [4.74, 10.47, 23.95], [2.9, 8.83, 24.9], [2.21, 12.08, 24.9], [1.22, 0.97, 2.69], [3.9, 4.22, 2.69], [3.8, 0.42, 3.07], [1.32, 3.67, 3.07], [3.87, 5.98, 5.6], [1.24, 2.74, 5.58], [3.78, 2.18, 5.96], [1.34, 5.43, 5.96], [1.26, 4.39, 8.59], [3.83, 1.14, 8.66], [1.28, 0.49, 8.67], [3.81, 3.74, 8.73], [3.88, 2.35, 11.28], [3.81, 6.08, 11.71], [1.31, 2.84, 11.72], [3.86, 0.62, 14.22], [1.25, 3.92, 14.17], [1.32, 1.22, 14.55], [3.79, 4.47, 14.55], [3.86, 5.46, 17.07], [1.24, 2.21, 17.07], [1.31, 6.04, 17.43], [3.79, 2.8, 17.4], [1.24, 0.52, 19.94], [3.87, 3.77, 19.94], [1.31, 4.36, 20.28], [3.79, 1.11, 20.29], [3.87, 2.09, 22.81], [1.24, 5.34, 22.81], [3.8, 5.92, 23.15], [1.31, 2.67, 23.15], [3.87, 0.41, 25.67], [1.24, 3.66, 25.67], [1.34, 0.96, 26.05], [3.78, 4.21, 26.05], [1.22, 7.47, 2.69], [3.89, 10.72, 2.69], [3.8, 6.92, 3.07], [1.32, 10.17, 3.07], [3.87, 12.49, 5.59], [1.24, 9.24, 5.6], [3.77, 8.69, 5.96], [1.33, 11.94, 5.99], [1.28, 10.88, 8.64], [3.85, 7.64, 8.64], [1.28, 7.0, 8.71], [3.84, 10.24, 8.67], [1.22, 12.05, 11.32], [3.88, 8.79, 11.32], [3.77, 12.58, 11.69], [1.31, 9.32, 11.73], [3.86, 7.12, 14.22], [1.24, 10.36, 14.23], [1.31, 7.73, 14.54], [3.8, 10.96, 14.56], [3.87, 11.95, 17.08], [1.24, 8.71, 17.08], [1.31, 12.54, 17.42], [3.79, 9.29, 17.4], [1.24, 7.02, 19.95], [3.87, 10.27, 19.94], [1.31, 10.85, 20.29], [3.79, 7.6, 20.28], [3.87, 8.58, 22.81], [1.24, 11.83, 22.81], [3.8, 12.42, 23.15], [1.31, 9.17, 23.15], [3.87, 6.9, 25.67], [1.24, 10.15, 25.67], [1.34, 7.46, 26.05], [3.78, 10.7, 26.05]], "top_of_the_easiest_route_A": [[4.71, 0.76, 0.95], [0.4, 4.01, 0.95], [2.26, 5.54, 1.96], [2.85, 2.29, 1.96], [4.82, 2.29, 26.79], [0.29, 5.54, 26.79], [2.96, 0.76, 27.8], [2.15, 4.01, 27.8], [4.71, 7.26, 0.95], [0.4, 10.51, 0.95], [2.26, 12.04, 1.96], [2.85, 8.79, 1.96], [4.82, 8.79, 26.79], [0.29, 12.04, 26.79], [2.96, 7.26, 27.8], [2.15, 10.51, 27.8], [1.28, 5.98, 0.0], [3.83, 2.73, 0.0], [3.83, 5.33, 0.0], [1.28, 2.09, 0.0], [1.28, 12.48, 0.0], [3.83, 9.23, 0.0], [3.83, 11.83, 0.0], [1.28, 8.58, 0.0], [0.34, 5.6, 3.85], [4.75, 2.35, 3.83], [2.92, 4.02, 4.8], [2.17, 0.76, 4.79], [4.75, 4.07, 6.74], [0.34, 0.82, 6.72], [2.93, 5.72, 7.69], [2.2, 2.46, 7.69], [4.65, 5.84, 9.7], [0.43, 2.53, 9.58], [2.32, 4.25, 10.53], [2.87, 0.83, 10.52], [0.32, 4.21, 12.4], [4.96, 1.03, 12.34], [2.18, 5.64, 13.51], [3.03, 2.47, 13.41], [0.38, 5.67, 15.34], [4.77, 2.4, 15.33], [2.93, 0.87, 16.34], [2.26, 4.14, 16.36], [4.78, 0.83, 18.23], [0.38, 4.06, 18.23], [2.22, 2.45, 19.16], [2.94, 5.7, 19.17], [0.38, 2.39, 21.08], [4.76, 5.64, 21.08], [2.21, 0.78, 22.05], [2.93, 4.03, 22.05], [0.38, 0.72, 23.96], [4.75, 3.97, 23.96], [2.91, 2.34, 24.91], [2.22, 5.58, 24.91], [0.34, 12.1, 3.85], [4.77, 8.85, 3.85], [2.91, 10.51, 4.78], [2.19, 7.26, 4.79], [4.75, 10.57, 6.69], [0.33, 7.34, 6.65], [2.91, 12.19, 7.68], [2.16, 8.98, 7.62], [4.71, 12.22, 9.58], [0.36, 9.02, 9.64], [2.28, 10.47, 10.52], [2.42, 7.88, 10.35], [0.06, 10.7, 12.41], [5.3, 7.31, 12.61], [2.16, 12.19, 13.4], [2.93, 8.92, 13.39], [0.44, 12.14, 15.36], [4.72, 8.94, 15.34], [2.87, 7.39, 16.36], [2.3, 10.61, 16.3], [4.79, 7.33, 18.22], [0.38, 10.58, 18.22], [2.21, 8.95, 19.19], [2.94, 12.2, 19.19], [0.38, 8.89, 21.08], [4.77, 12.14, 21.09], [2.2, 7.28, 22.05], [2.93, 10.52, 22.05], [0.38, 7.22, 23.96], [4.75, 10.46, 23.96], [2.91, 8.83, 24.91], [2.21, 12.08, 24.91], [1.22, 0.97, 2.69], [3.89, 4.22, 2.69], [3.79, 0.42, 3.07], [1.32, 3.67, 3.07], [3.86, 5.96, 5.59], [1.24, 2.71, 5.6], [3.77, 2.14, 5.92], [1.32, 5.38, 5.93], [1.24, 4.4, 8.44], [3.87, 1.14, 8.44], [1.29, 0.54, 8.79], [3.81, 3.87, 8.83], [1.18, 6.03, 11.27], [3.87, 2.74, 11.27], [1.42, 2.38, 11.67], [3.88, 0.48, 14.29], [1.31, 3.7, 14.36], [1.36, 1.11, 14.55], [3.86, 4.35, 14.51], [3.91, 5.46, 17.07], [1.26, 2.2, 17.06], [1.33, 6.01, 17.46], [3.83, 2.77, 17.43], [1.26, 0.51, 19.97], [3.89, 3.76, 19.97], [1.34, 4.34, 20.3], [3.81, 1.09, 20.32], [3.88, 2.08, 22.83], [1.25, 5.33, 22.83], [3.81, 5.92, 23.16], [1.32, 2.67, 23.16], [3.88, 0.41, 25.68], [1.24, 3.66, 25.68], [1.34, 0.96, 26.06], [3.78, 4.21, 26.06], [1.22, 7.46, 2.68], [3.89, 10.71, 2.68], [3.79, 6.92, 3.07], [1.31, 10.17, 3.06], [3.85, 12.46, 5.59], [1.22, 9.22, 5.56], [3.79, 8.63, 5.92], [1.3, 11.88, 5.94], [1.23, 10.92, 8.48], [3.84, 7.68, 8.48], [1.24, 7.04, 8.68], [3.8, 10.27, 8.76], [1.25, 12.36, 11.24], [3.97, 9.27, 11.33], [3.78, 12.02, 11.73], [3.23, 6.97, 12.12], [3.89, 6.95, 14.45], [1.28, 10.23, 14.3], [1.3, 7.61, 14.42], [3.86, 10.84, 14.33], [3.91, 11.94, 17.11], [1.24, 8.7, 17.1], [1.35, 12.51, 17.45], [3.81, 9.26, 17.46], [1.26, 7.0, 19.97], [3.89, 10.25, 19.98], [1.33, 10.84, 20.31], [3.82, 7.58, 20.31], [3.88, 8.58, 22.82], [1.25, 11.82, 22.83], [3.81, 12.41, 23.16], [1.32, 9.16, 23.16], [3.88, 6.91, 25.68], [1.24, 10.15, 25.68], [1.34, 7.46, 26.06], [3.78, 10.7, 26.06]]}, "run_times": ["search for forms and paths on the learned potential PET-MAD (159 atoms): 8,899 s on 16 vCPUs (AMD EPYC).", "r²SCAN relaxations of forms, paths and saddles in the DFT code, 24 runs (95 to 159 atoms): 108 to 2,265 s each on 8 vCPUs (AMD EPYC, AMD EPYC 9755, Intel Xeon).", "search for forms and paths on the learned potential PET-MAD, 11 runs (95 to 159 atoms): 4 to 1,739 s each on 8 vCPUs (AMD EPYC, Intel Xeon).", "r²SCAN single point, with a search for lower electronic states, in the DFT code, 11 runs (159 atoms): 626 to 1,598 s each on 16 vCPUs (AMD EPYC, Intel Xeon).", "r²SCAN single point, with a search for lower electronic states, in the DFT code (159 atoms): 43 s on one H100.", "PBEsol stresses of the perfect crystal, for its lattice, in the DFT code (8 atoms): 54 s on 16 vCPUs (AMD EPYC).", "PBEsol single point, with a search for lower electronic states, in the DFT code, 4 runs (159 atoms): 21 to 24 s each on one H100.", "RPBE stresses of the perfect crystal, for its lattice, in the DFT code (8 atoms): 49 s on 16 vCPUs (AMD EPYC).", "RPBE single point, with a search for lower electronic states, in the DFT code, 5 runs (159 to 160 atoms): 20 to 26 s each on one H100.", "r²SCAN single point, with a search for lower electronic states, in the DFT code (160 atoms): 42 s on one H200.", "PBEsol single point, with a search for lower electronic states, in the DFT code (160 atoms): 29 s on one H200.", "r²SCAN single point, with a search for lower electronic states, in the DFT code, 9 runs (95 to 96 atoms): 413 to 581 s each on 8 vCPUs (AMD EPYC).", "PBEsol single point, with a search for lower electronic states, in the DFT code, 3 runs (95 to 96 atoms): 172 to 261 s each on 8 vCPUs (AMD EPYC).", "RPBE single point, with a search for lower electronic states, in the DFT code, 3 runs (95 to 96 atoms): 156 to 266 s each on 8 vCPUs (AMD EPYC)."]}